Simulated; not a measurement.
{"step": "Al(Me-amd)I* → AlI* + Me-amd*", "abbreviations": {"Me-amd": "N,N'-dimethylacetamidinate, C4H9N2"}, "face": "NiAl(100)", "method": "r²SCAN+rVV10 single points in two plane-wave PAW programs, our DFT code and VASP 6.6.1 (at 600 eV, mostly on its GW or hard potentials, with real-space projectors and from a rough start in RPBE), on a saddle and the minima on its two sides, as rev-vdW-DF2 made them from a learned potential's path. They share the slab of 84 atoms, the k-mesh and the smearing. Both values are without spin, so that they can be compared. rev-vdW-DF2 found no moment at the saddle, though r²SCAN may have a lower, magnetic state. The minima needn't be the lowest states of the reactants and products, and a star marks what is adsorbed. This tests the programs, and says nothing of the functional's own error.", "bonded": {"before": "Al to 2 Al; N to 1 Al (×2)", "top": "Al to 2 Al; N to 1 Al (×2)", "after": "Al to 4 Al; N to 1 Al (×2)"}, "top_above_the_minimum_before_it_eV": {"our DFT code": 0.04, "VASP": 0.043, "difference": "0.003 eV, of values near zero"}, "top_above_the_minimum_after_it_eV": {"our DFT code": 1.152, "VASP": 1.154, "difference": "0.002 eV, 0.2% of their mean size"}, "run_times": ["r²SCAN+rVV10 single point on a slab in our DFT code, with a search for lower electronic states, 3 runs (101 atoms): 126 to 581 s each on 16 vCPUs (AMD EPYC, Intel Xeon)."]}